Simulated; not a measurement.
{"material": "Pm-3m HoTl(100) on P-3m1 Tm₂O₂S(01-11)", "family": "metals on semiconductors and insulators", "design": {"substrate": "Tm2O2S", "film": "HoTl", "fit": 1}, "method": "One abrupt interface between two stoichiometric slabs in vacuum, at 0 K, with the film strained to the substrate. Indices are on the axes of each space group's standard setting. Each crystal was relaxed beforehand in r²SCAN+rVV10 in VASP. The learned potential PET-MAD ranked its faces and endings, and with D3 chose the arrangement, and but for magnetic metals and some other magnets set the film's thinning and inner displacements and each slab's far face, which DFT holds as they are. r²SCAN+rVV10 in our DFT code (PAW, 480 eV, dipole correction) relaxed up to 6 Å on each side of the interface, and the same atoms of each slab alone, for up to three pairs of endings. The values are those of the pair with the highest work of separation less the cost of its two cuts, which is the potential's less what the bare slabs gain in DFT. Band edges are those of the unstrained bulk crystals in HSE06, plus any spin–orbit shift from r²SCAN in VASP, lined up by the atoms' potentials in each slab's middle, and followed to the interface along any field there.", "check_against_measurements": {"summary": "The barriers were compared with published measurements on 249 pairs, whatever face was measured and with a pair's two barriers related by its measured gap, and were 0.45 eV off for electrons and 0.53 for holes (root mean square), with the largest misses on wide gaps. Their differences between two substrates under one metal beat predicting none, though for electrons only narrowly without the gaps of over 5 eV, but those between two metals on one substrate didn't: they were 0.44 eV off against 0.38, though 70% of those measured at 0.2 eV or more had the right sign. The works were compared with those of 62 pairs, mostly from liquid drops on ceramics or glass and then raised by 28% (the median by which the solid metals' calculated surface energies exceed their liquids' measured surface tensions), and were 0.76 J/m² too high on average, most of all on nitrides, SiC and diamond, and their differences were worse than predicting none (1.04 against 0.54 J/m²). The dipole is unchecked. Where two metals' barriers were calculated to differ by 0.65 eV or more, the measured difference was typically a third of that, so a ranking of metals is the calculation's, and may not hold in real contacts. The 25 electron barriers that were calculated at 0.6 eV or less, with 1.5 eV or more for holes, were 0.5 eV too low on average. About a fifth of the library was added after this comparison: most of its magnets, ordered alloys and semimetals, every crystal of over 24 atoms, and those with Pr, Nd or a noble gas. Eleven electron barriers with those metals, seven of them Cr's, were then 0.77 eV off, or 0.43 without Cr on BN, which was 2.2 eV too low. Three more were stopped unfinished.", "properties": {"electron barrier": {"bar": "missed, with an error in a change of substrate of 0.63 eV, against a bar of 0.40 and 1.31 for predicting no change", "least_change_taken_as_resolved": "0.65 eV"}, "hole barrier": {"bar": "missed, with an error in a change of substrate of 0.80 eV, against a bar of 0.40 and 1.71 for predicting no change", "least_change_taken_as_resolved": "0.8 eV"}}, "failed": {"a barrier's change between two metals on one substrate": "an error of 0.44 eV, against a bar of 0.40 and 0.38 for predicting no change", "work of separation": "an error in a change of 1.04 J/m², against a bar of 0.45 and 0.54 for predicting no change"}}, "known_limit": "Against measurements of liquid metals on crystals with a gap, this method's works of separation did worse than predicting no change. They are those of ideal, clean faces, and can be many times the measured ones, above all on diamond, SiC and nitrides. Where our DFT code holds a lanthanide's 4f shell in the core, it uses pslibrary's PAW files with an added f projector. That projector was set by agreement with VASP, so a repeat in VASP isn't wholly independent.", "warnings": ["The 4f electrons of Ho and Tm are held in the core, as for a trivalent atom, by pslibrary's PAW files with an added f projector that was set by agreement with VASP.", "Nothing tests how far the two crystals would react in time, or whether this interface could be grown. Other faces, endings or oxygen contents can give very different values."], "caution": "Some of these results are doubtful; see the notes after them.", "substrate": {"formula": "Tm2O2S", "space_group": "P-3m1", "lattice_lengths_A": [3.705, 3.705, 6.474], "face": "(01-11)", "cells_in_the_ending": 1, "outer_planes_before_relaxing": "O, Tm₂S at 0.9 Å, O at 1.7 Å, O at 2.9 Å", "on_the_relaxed_bare_face": "each element's outermost atom lies at a depth of 0.0 Å for O, 0.6 Å for S and 0.6 Å for Tm", "hse06_gap_eV": 4.13, "r2scan_rvv10_gap_without_spin_orbit_coupling_eV": 3.45, "spin_orbit_coupling_included": true, "bare_ionisation_energy_eV": 6.07, "bare_electron_affinity_eV": 1.94}, "film": {"formula": "HoTl", "space_group": "Pm-3m", "lattice_lengths_A": [3.731, 3.731, 3.731], "face": "(100)", "cells_in_the_ending": 1, "outer_planes_before_relaxing": "Ho, Tl at 1.9 Å", "on_the_relaxed_bare_face": "each element's outermost atom lies at a depth of 0.0 Å for Ho and 1.9 Å for Tl", "note": "The lattice lengths are the unstrained crystal's, and the bare levels the strained film's.", "bare_work_function_eV": 3.45}, "fit": "4 cells of HoTl(100) on 2 of Tm₂O₂S(01-11), with [010] along [2-1-10], in 53.5 Å² and 102 atoms; the film is strained by −0.7% and −3.2% in the plane and +4.4% along its normal", "values": {"electron_barrier_eV": 0.85, "hole_barrier_eV": 3.29, "work_of_separation_J_per_m2": 1.96, "shortest_distance_across_A": 2.17, "interface_dipole_eV": 0.67}, "standard_errors": {}, "definitions": {"electron_barrier_eV": "The substrate's conduction edge less the Fermi level.", "hole_barrier_eV": "The Fermi level less the substrate's valence edge.", "work_of_separation_J_per_m2": "The energy to part the interface into two relaxed slabs, with the film still strained.", "shortest_distance_across_A": "The shortest distance between an atom of the substrate and one of the film.", "interface_dipole_eV": "How far joining raises the film's levels against the substrate's, from where a common vacuum level puts them."}, "search": ["the learned potential PET-MAD, with D3's dispersion, relaxed 32 placings of 2 pairs of endings, and has a work of separation of 1.80 J/m² for this one", "Tm₂O₂S ends, before relaxing and in one cell of its face, in O, Tm₂S at 0.9 Å, O at 1.7 Å, O at 2.9 Å", "HoTl ends, before relaxing and in one cell of its face, in Ho, Tl at 1.9 Å", "the potential has no spin, and was given Y in place of Tm and Y in place of Ho"], "other_endings": ["in the same DFT with HoTl ending in Tl, Ho at 1.9 Å, which ranks 1.38 J/m² behind: electron barrier 1.55 eV, hole barrier 2.58 eV, dipole +0.53 eV and work of separation 0.56 J/m², with a bare work function of 4.02 eV for HoTl and Tl–O nearest across (its joined cell's furthest atom, of O, moved 0.19 Å)"], "bonding": "shortest distance across 2.17 Å (Ho–O, the film's atom first); contacts within 1.17 times their covalent radii and 0.7 Å of both atoms' shortest: Ho–O 3.7 per nm² at 2.17 Å, Ho–S 3.7 per nm² at 2.70 Å", "structure": {"cell_A": [[3.705, 0.0, 0.0], [0.0, 14.451, 0.0], [0.0, 0.0, 50.4]], "symbols": "O Tm S Tm O O Tm S Tm O O Tm S Tm O O Tm S Tm O O Tm S Tm O O Tm S Tm O O Tm S Tm O O Tm S Tm O O Tm S Tm O O Tm S Tm O O Tm S Tm O O Tm S Tm O O Tm S Tm O O Tm S Tm O Tl Ho Tl Ho Tl Ho Tl Ho Tl Ho Tl Ho Tl Ho Tl Ho Tl Ho Tl Ho Tl Ho Tl Ho Tl Ho Tl Ho Tl Ho Tl Ho", "substrate_atoms": 70, "positions_from_the_learned_potential_A": [[1.85, 4.56, 7.67], [3.7, 3.55, 8.31], [1.85, 1.33, 8.29], [1.85, 6.49, 8.7], [0.0, 5.51, 9.45], [0.0, 3.02, 10.51], [1.85, 2.02, 11.25], [1.85, 7.15, 11.45], [0.0, 5.02, 11.61], [1.85, 4.01, 12.32], [1.85, 1.58, 13.54], [0.0, 0.59, 14.25], [3.71, 5.7, 14.39], [1.85, 3.58, 14.54], [0.0, 2.6, 15.24], [3.71, 0.15, 16.42], [0.0, 6.4, 17.13], [1.85, 4.28, 17.27], [3.71, 2.16, 17.41], [1.85, 1.17, 18.12], [3.71, 5.95, 19.29], [1.85, 4.97, 20.0], [3.71, 2.85, 20.14], [1.85, 0.73, 20.29], [1.85, 6.98, 21.0], [1.86, 4.51, 22.24], [0.01, 3.51, 22.94], [1.85, 1.39, 23.16], [1.87, 6.53, 23.21], [0.02, 5.55, 24.01], [0.02, 3.07, 25.18], [1.85, 2.07, 25.91], [3.66, 14.4, 26.19], [0.07, 5.07, 26.18], [1.92, 4.09, 27.01], [0.0, 11.79, 7.67], [1.85, 10.77, 8.31], [0.0, 8.55, 8.29], [3.7, 13.71, 8.7], [1.85, 12.74, 9.45], [1.85, 10.24, 10.51], [0.0, 9.24, 11.25], [0.0, 14.37, 11.45], [1.85, 12.25, 11.61], [0.0, 11.24, 12.32], [3.71, 8.8, 13.54], [1.85, 7.82, 14.25], [1.85, 12.93, 14.39], [3.71, 10.81, 14.54], [1.85, 9.83, 15.24], [1.85, 7.38, 16.42], [1.85, 13.62, 17.13], [3.71, 11.5, 17.27], [1.85, 9.38, 17.41], [0.0, 8.4, 18.12], [1.85, 13.18, 19.29], [0.0, 12.2, 20.0], [1.85, 10.08, 20.14], [3.71, 7.96, 20.29], [0.0, 14.2, 21.0], [3.69, 11.74, 22.24], [1.84, 10.74, 22.94], [3.7, 8.62, 23.16], [3.69, 13.76, 23.22], [1.83, 12.77, 24.02], [1.83, 10.29, 25.18], [3.7, 9.3, 25.91], [1.9, 7.18, 26.19], [1.78, 12.29, 26.18], [3.63, 11.32, 27.01], [0.94, 12.68, 42.73], [2.79, 0.04, 40.93], [0.94, 12.69, 39.01], [2.79, 0.04, 37.0], [0.93, 12.68, 35.05], [2.89, 14.44, 33.07], [1.35, 12.86, 30.78], [3.37, 0.32, 28.89], [0.94, 9.07, 42.73], [2.79, 10.88, 40.93], [0.94, 9.07, 39.01], [2.79, 10.88, 37.0], [0.93, 9.07, 35.05], [2.73, 10.94, 33.0], [0.86, 9.02, 31.2], [3.36, 10.87, 29.12], [0.94, 5.45, 42.73], [2.79, 7.26, 40.93], [0.94, 5.46, 39.01], [2.79, 7.26, 37.0], [0.93, 5.46, 35.05], [2.68, 7.21, 33.06], [0.51, 5.63, 30.78], [2.18, 7.54, 28.88], [0.94, 1.84, 42.73], [2.79, 3.65, 40.93], [0.94, 1.85, 39.01], [2.79, 3.65, 37.0], [0.93, 1.84, 35.05], [2.83, 3.71, 33.0], [1.0, 1.79, 31.19], [2.21, 3.64, 29.12]], "relaxed_positions_A": [[1.85, 4.56, 7.67], [3.7, 3.55, 8.31], [1.85, 1.33, 8.29], [1.85, 6.49, 8.7], [0.0, 5.51, 9.45], [0.0, 3.02, 10.51], [1.85, 2.02, 11.25], [1.85, 7.15, 11.45], [0.0, 5.02, 11.61], [1.85, 4.01, 12.32], [1.85, 1.58, 13.54], [0.0, 0.59, 14.25], [3.71, 5.7, 14.39], [1.85, 3.58, 14.54], [0.0, 2.6, 15.24], [3.71, 0.15, 16.42], [0.0, 6.4, 17.13], [1.85, 4.28, 17.27], [3.71, 2.16, 17.41], [1.85, 1.17, 18.12], [3.71, 5.95, 19.29], [1.85, 4.97, 20.0], [3.71, 2.85, 20.14], [1.85, 0.73, 20.29], [1.85, 6.98, 21.0], [1.86, 4.54, 22.17], [0.01, 3.56, 22.87], [1.85, 1.43, 23.03], [1.86, 6.54, 23.17], [0.01, 5.57, 23.87], [0.01, 3.13, 25.01], [1.86, 2.17, 25.73], [3.69, 14.46, 25.96], [0.03, 5.1, 26.02], [1.88, 4.17, 26.73], [0.0, 11.79, 7.67], [1.85, 10.77, 8.31], [0.0, 8.55, 8.29], [3.7, 13.71, 8.7], [1.85, 12.74, 9.45], [1.85, 10.24, 10.51], [0.0, 9.24, 11.25], [0.0, 14.37, 11.45], [1.85, 12.25, 11.61], [0.0, 11.24, 12.32], [3.71, 8.8, 13.54], [1.85, 7.82, 14.25], [1.85, 12.93, 14.39], [3.71, 10.81, 14.54], [1.85, 9.83, 15.24], [1.85, 7.38, 16.42], [1.85, 13.62, 17.13], [3.71, 11.5, 17.27], [1.85, 9.38, 17.41], [0.0, 8.4, 18.12], [1.85, 13.18, 19.29], [0.0, 12.2, 20.0], [1.85, 10.08, 20.14], [3.71, 7.96, 20.29], [0.0, 14.2, 21.0], [3.7, 11.77, 22.17], [1.85, 10.79, 22.87], [3.71, 8.65, 23.03], [3.7, 13.77, 23.17], [1.84, 12.79, 23.87], [1.84, 10.36, 25.01], [3.7, 9.39, 25.73], [1.87, 7.23, 25.96], [1.82, 12.32, 26.02], [3.68, 11.39, 26.73], [0.93, 12.38, 42.43], [2.78, -0.26, 40.63], [0.93, 12.39, 38.71], [2.78, -0.26, 36.7], [0.93, 12.38, 34.76], [3.13, 14.1, 32.77], [1.67, 12.91, 30.3], [3.59, 0.55, 28.6], [0.93, 8.77, 42.43], [2.78, 10.58, 40.63], [0.93, 8.77, 38.71], [2.78, 10.58, 36.7], [0.93, 8.77, 34.76], [2.25, 10.68, 32.59], [0.45, 8.79, 31.01], [3.61, 10.89, 28.84], [0.93, 5.15, 42.43], [2.78, 6.96, 40.63], [0.93, 5.16, 38.71], [2.78, 6.96, 36.7], [0.93, 5.16, 34.76], [2.43, 6.87, 32.77], [0.18, 5.68, 30.3], [1.97, 7.78, 28.6], [0.93, 1.54, 42.43], [2.78, 3.35, 40.63], [0.93, 1.55, 38.71], [2.78, 3.35, 36.7], [0.93, 1.54, 34.76], [3.31, 3.45, 32.59], [1.41, 1.56, 31.01], [1.95, 3.67, 28.84]], "largest_force_eV_per_A": 0.054}, "notes_on_the_results": {"warnings": ["In the joined cell, through much of the slab of HoTl, some distances between neighbours have changed by about 0.4 Å beyond any strain, so it may no longer have the structure that is named."]}, "run_times": ["structure search with the learned potential PET-MAD and D3 (102 atoms): 206 s on 16 vCPUs (AMD EPYC).", "r²SCAN+rVV10 potentials and edges of a bulk crystal in our DFT code (5 atoms): 8 s on 16 vCPUs (Intel Xeon).", "HSE06 band edges of a bulk crystal in our DFT code (5 atoms): 21 s on 16 vCPUs (AMD EPYC).", "r²SCAN+rVV10 relaxation of a slab in our DFT code, 5 runs (32 to 102 atoms): 120 to 723 s each on 16 vCPUs (Intel Xeon).", "r²SCAN+rVV10 single point of a slab in our DFT code, 5 runs (32 to 102 atoms): 47 to 275 s each on 16 vCPUs (AMD EPYC, Intel Xeon)."]}